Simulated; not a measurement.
{"property": "local vibrational modes of a defect", "host": "polar orthorhombic HfO₂", "formula": "HfO2", "defect": "C on a site of O paired with an interstitial H", "symbol": "C_O–H_i", "charge": "+3", "space_group_of_the_host": "Pca2_1", "series": ["Local modes of an interstitial H paired with another defect, in polar orthorhombic HfO₂", "Local modes of C_O–H_i in polar orthorhombic HfO₂, by charge", "Local modes of C_O–H_i(+3) across hosts"], "method": "Every value is calculated by DFT, and not measured, in the plane-wave PAW program VASP 6.6.1, and is in the meta-GGA r²SCAN unless it's under another method's name. The cell has 96 sites, on the lattice of r²SCAN in our DFT code, with one mean-value k-point, a cutoff of 500 eV and the PAW files C_GW_new, H_GW, Hf_sv_GW and O_GW_new. Its charge has a uniform background, and its forces no correction for that. Each run began with a rough one in PBEsol, from neutral atoms, whose mismatch in charge can set off a BRMIX warning there. The form and spin that it starts from were the lowest at this charge in HSE06, in a search of many sites, shapes and spins in our DFT code, on an earlier build, in which this charge is stable for some Fermi levels. That leaves out states whose carrier spreads into the host's bands. Such a search misses a lower form in about 4% of cases. r²SCAN relaxed that start, and moved each light atom (H#1 and C#2) by ±0.02 Å along three axes. The other force constants began as the perfect supercell's in r²SCAN, with guessed springs for new bonds. Those that a local mode needs were then calculated, by further moves along it, until at least 95% of it lay along calculated moves. That analysis is by our own code. To compare methods, the screened hybrid HSE06 and the GGAs PBEsol and RPBE were each set to relax the defect in that cell, and to move it there along the highest of those modes, up to three (only the highest of a degenerate set), allowing for a small change in their shape. All keep that one lattice. Each method's own would change its values. A stretch's anharmonic levels solve Schrödinger's equation on r²SCAN's curve along that mode alone. That leaves out its coupling to bends, rotation and the neighbours' own motion, which matters most for H between two atoms or in a strong hydrogen bond. There is no dispersion term, spin–orbit coupling, temperature or zero-point expansion of the lattice.", "lab_check": "For modes of H, r²SCAN passed a check against 43 measured lines, mostly stretches, in Si, Ge, III–V and II–VI compounds and oxides. Taking the anharmonic fundamental where one is given, it was 3.3% off on average and 12% at worst, and its changes between defects in one host were 15% off, with the right sign in all 61 that were over 3%. Ten of those stretches have only a harmonic value, which was 5% too high on average. With the same anharmonic shifts, HSE06 was about 4% off (mostly too high), PBEsol 6% (mostly too low) and RPBE 3%. For modes of heavier atoms, r²SCAN passed a check against 45 measured lines in semiconductors, with none in an oxide. It found no mode for one. Its harmonic values of the rest were 2.0% off on average and 9% at worst, and its changes between defects in one host were 8% off, with the right sign in 269 of the 270 that were over 3%. HSE06 was about 2% off, and PBEsol and RPBE 3 to 4% too low. Over both H and heavier atoms, 45 isotope shifts were 4.6% off. Most of the measured lines were read in abstracts, reviews and tables, and no mode in a gap of the host's bands was among them.", "known_error": "In 95 defects in oxides, nitrides and other crystals with wide gaps, a cell of about twice this size changed local modes by 0.5% on average and 2.6% at most, but for one that relaxed otherwise. A 2×2×2 k-mesh changed those of about 120 defects by 0.2% on average and 3% at most. Harder PAW files at 950 eV changed 115 defects' modes by 0.5% on average and 7% at most. Moving every atom changed three defects' by at most 0.2%. A mode near a band's edge can count as local in one cell and not in another, and one can be missed if it's weakly localised, above all in a gap, or if it lies mostly on a displaced neighbour. Under 1,000 cm⁻¹ HSE06's values, which come from its forces, are now and then rough. ", "definitions": "A local mode here lies outside the perfect crystal's phonon bands (over 1% above their top, or in a gap and 2.5% clear of them), and has at least 30% of its kinetic energy on the light atoms and their neighbours. The defect's other atoms may have modes of their own, which are given apart, and only where they were calculated and lie over 2% above the bands. The point group is that of the atoms within about 3 Å of the defect, to 0.05 Å. Modes that it makes degenerate are given as one, at their mean, since the cell's shape and its k-points can split them, and can lower the point group too. Wavenumbers are harmonic unless they're called anharmonic, and are for each element's commonest isotope. Whether a mode shows in infrared absorption or Raman scattering isn't calculated. A light atom's force constants and own wavenumbers are with every other atom held, along its three principal axes, and aren't lines of a spectrum. Its quartiles are those of the wavenumbers among which its kinetic energy along that axis is shared once all atoms move. Inside the host's bands these are rough, since they rest mostly on the perfect crystal's force constants, and are no sharp lines. A small v is a vacancy.", "notes": ["In the run with a net spin of 2 μB the energy stopped changing before the density was self-consistent, so that energy is rough."], "structure_in_r²SCAN": {"shape": "One H lies between the sites, with 1 C at 1.09 Å, 4 O at 2.03 to 2.21 Å and 1 Hf at 2.41 Å. One C lies between the sites, with 1 H at 1.09 Å, 2 O at 1.44 to 1.46 Å and 3 Hf at 2.22 to 2.65 Å. A 3-fold site of O is empty, 1.37 Å from the H and 1.33 Å from the C. Those two atoms are 1.09 Å apart.", "point_group": "C1", "atoms_Å": {"H#1": "0.000 0.000 0.000", "C#2": "0.385 0.126 -1.016", "O#3": "1.504 1.027 -0.905", "O#4": "0.948 -1.177 -1.363", "Hf#5": "-0.395 -0.476 -3.009", "Hf#6": "-0.344 -0.475 2.340", "Hf#7": "-0.029 2.439 -0.063", "Hf#8": "2.775 -0.559 -0.091"}, "largest_force_left_eV/Å": 0.008}, "electrons_in_r²SCAN": {"net_spin_μB": 0, "least_gap_within_one_spin_at_the_k_point_eV": 4.23, "energies_of_other_net_spins_above_it_unrelaxed_eV": {"2 μB": 4.02}}, "top_of_the_host's_phonon_bands_in_r²SCAN": "786 cm⁻¹, from the force constants of a perfect cell of 144 sites. Those lack the long-range field of the longest longitudinal optical waves, which may lie higher, or in a gap. Without that field a gap among the optical bands can also close, and a mode in it then isn't listed.", "local_modes": [{"r²SCAN_wavenumber_cm⁻¹": 3018, "degeneracy": 1, "lies": "284% above the host's phonon bands", "motion": "It mainly stretches C#2–H#1.", "shares_of_its_kinetic_energy": {"H#1": 0.93, "C#2": 0.07}, "moves_for_a_longest_of_1": {"H#1": "-0.33 -0.14 0.93", "C#2": "0.03 0.01 -0.07"}, "changes_of_bonds_with_those_moves": {"H#1–C#2": 1.08, "H#1–Hf#6": -0.98, "H#1–Hf#7": 0.16}, "isotopes_in_r²SCAN": [{"change": "D in place of H at H#1", "wavenumber_cm⁻¹": 2208, "shift_cm⁻¹": -810.8, "ratio_of_H's_to_D's": 1.367}, {"change": "¹³C in place of ¹²C at C#2", "wavenumber_cm⁻¹": 3011, "shift_cm⁻¹": -7.6}], "anharmonic_in_r²SCAN": {"fundamental_cm⁻¹": 2900, "change_from_the_harmonic_%": -3.9, "first_overtone_cm⁻¹": 5687, "fundamental_with_D_cm⁻¹": 2144, "ratio_of_H's_to_D's": 1.353, "change_in_C#2–H#1_in_Å_and_energy_in_eV": ["-0.279 2.208", "-0.139 0.402", "0.000 0.000", "0.139 0.234", "0.279 0.738", "0.418 1.344"], "notes": ["Of the terms that are left out, the neighbours' giving way to its mean pull would by itself lower it by roughly 1%."]}, "by_method_cm⁻¹": {"r²SCAN": 3018, "HSE06": 3057, "PBEsol": 2875, "RPBE": 2957}, "methods'_range_as_%_of_their_mean": 6.1}, {"r²SCAN_wavenumber_cm⁻¹": 1366, "degeneracy": 1, "lies": "74% above the host's phonon bands", "motion": "H#1 moves across its bond to C#2: a bend, or wag.", "shares_of_its_kinetic_energy": {"H#1": 0.94, "C#2": 0.02, "O#3": 0.02}, "moves_for_a_longest_of_1": {"H#1": "-0.22 -0.95 -0.22"}, "changes_of_bonds_with_those_moves": {"H#1–Hf#7": 0.94}, "isotopes_in_r²SCAN": [{"change": "D in place of H at H#1", "wavenumber_cm⁻¹": 1004, "shift_cm⁻¹": -362.0, "ratio_of_H's_to_D's": 1.361}, {"change": "¹³C in place of ¹²C at C#2", "wavenumber_cm⁻¹": 1364, "shift_cm⁻¹": -1.2}], "by_method_cm⁻¹": {"r²SCAN": 1366, "HSE06": 1381, "PBEsol": 1289, "RPBE": 1318}, "methods'_range_as_%_of_their_mean": 6.9}, {"r²SCAN_wavenumber_cm⁻¹": 1203, "degeneracy": 1, "lies": "53% above the host's phonon bands", "motion": "H#1 moves across its bond to C#2: a bend, or wag.", "shares_of_its_kinetic_energy": {"H#1": 0.74, "C#2": 0.19, "O#4": 0.04, "O#3": 0.03}, "moves_for_a_longest_of_1": {"H#1": "0.94 -0.28 0.18", "C#2": "-0.04 0.00 -0.14", "O#3": "-0.02 -0.02 0.04", "O#4": "-0.02 0.03 0.04"}, "changes_of_bonds_with_those_moves": {"H#1–Hf#7": 0.29, "C#2–Hf#5": -0.14}, "isotopes_in_r²SCAN": [{"change": "D in place of H at H#1", "no_value": "It then mixes with other modes, or no longer counts as local."}, {"change": "¹³C in place of ¹²C at C#2", "wavenumber_cm⁻¹": 1194, "shift_cm⁻¹": -8.5}], "by_method_cm⁻¹": {"r²SCAN": 1203, "HSE06": 1207, "PBEsol": 1136, "RPBE": 1168}, "methods'_range_as_%_of_their_mean": 6.0}, {"r²SCAN_wavenumber_cm⁻¹": 966, "degeneracy": 1, "lies": "23% above the host's phonon bands", "motion": "It mainly stretches O#3–C#2.", "shares_of_its_kinetic_energy": {"C#2": 0.61, "O#3": 0.3, "O#4": 0.07}, "moves_for_a_longest_of_1": {"H#1": "-0.14 -0.05 0.18", "C#2": "-0.98 -0.15 -0.10", "O#3": "0.54 0.29 0.01", "O#4": "0.21 -0.21 -0.07"}, "changes_of_bonds_with_those_moves": {"H#1–Hf#6": -0.21, "C#2–O#3": 1.46, "C#2–O#4": 0.5, "C#2–Hf#5": -0.48, "C#2–Hf#8": 0.89}, "isotopes_in_r²SCAN": [{"change": "¹³C in place of ¹²C at C#2", "wavenumber_cm⁻¹": 943, "shift_cm⁻¹": -23.0}, {"change": "¹⁸O in place of ¹⁶O at O#3", "wavenumber_cm⁻¹": 951, "shift_cm⁻¹": -15.7}]}, {"r²SCAN_wavenumber_cm⁻¹": 883, "degeneracy": 1, "lies": "12% above the host's phonon bands", "motion": "It mainly stretches O#4–C#2.", "shares_of_its_kinetic_energy": {"C#2": 0.61, "O#4": 0.26, "O#3": 0.06, "H#1": 0.03}, "moves_for_a_longest_of_1": {"H#1": "0.58 0.03 0.41", "C#2": "-0.16 0.95 0.26", "O#3": "-0.16 -0.22 0.00", "O#4": "0.29 -0.48 -0.07"}, "changes_of_bonds_with_those_moves": {"H#1–Hf#6": -0.31, "C#2–O#3": -0.75, "C#2–O#4": 1.53, "C#2–Hf#5": 0.44, "C#2–Hf#7": -1.0, "C#2–Hf#8": 0.3}, "isotopes_in_r²SCAN": [{"change": "D in place of H at H#1", "wavenumber_cm⁻¹": 867, "shift_cm⁻¹": -16.6, "ratio_of_H's_to_D's": 1.019}, {"change": "¹³C in place of ¹²C at C#2", "wavenumber_cm⁻¹": 862, "shift_cm⁻¹": -20.9}, {"change": "¹⁸O in place of ¹⁶O at O#4", "wavenumber_cm⁻¹": 870, "shift_cm⁻¹": -13.1}]}], "light_atoms_in_r²SCAN": [{"atom": "H#1", "neighbours_Å": {"C#2": 1.094, "Hf#6": 2.413, "Hf#7": 2.44}, "principal_axes": [{"axis": "-0.34 -0.14 0.93", "force_constant_eV/Å²": 31.7, "own_wavenumber_cm⁻¹": 2923, "quartiles_cm⁻¹": [3020, 3020, 3020]}, {"axis": "0.20 0.96 0.21", "force_constant_eV/Å²": 6.52, "own_wavenumber_cm⁻¹": 1326, "quartiles_cm⁻¹": [1370, 1370, 1370]}, {"axis": "-0.92 0.26 -0.30", "force_constant_eV/Å²": 4.26, "own_wavenumber_cm⁻¹": 1072, "quartiles_cm⁻¹": [880, 1200, 1200]}], "harmonic_zero_point_energy_saved_by_D_meV": 94}, {"atom": "C#2", "neighbours_Å": {"H#1": 1.094, "O#3": 1.441, "O#4": 1.461, "Hf#5": 2.222, "Hf#7": 2.535, "Hf#8": 2.653}, "principal_axes": [{"axis": "-0.28 0.03 0.96", "force_constant_eV/Å²": 46.2, "own_wavenumber_cm⁻¹": 1023, "quartiles_cm⁻¹": [540, 590, 880]}, {"axis": "-0.93 -0.27 -0.26", "force_constant_eV/Å²": 30.5, "own_wavenumber_cm⁻¹": 832, "quartiles_cm⁻¹": [430, 970, 970]}, {"axis": "-0.25 0.96 -0.11", "force_constant_eV/Å²": 24.3, "own_wavenumber_cm⁻¹": 741, "quartiles_cm⁻¹": [400, 880, 880]}]}], "bonds_by_method_Å": {"H#1–C#2": {"r²SCAN": 1.094, "HSE06": 1.093, "PBEsol": 1.113, "RPBE": 1.101}}, "host_crystal": {"primitive_cell_Å": ["0.0000 5.0301 0.0000", "0.0000 0.0000 5.0588", "5.2461 0.0000 0.0000"], "supercell_matrices": {"96 sites": [[0, 0, 2], [1, 2, 0], [-2, 0, 1]]}}, "run_times": ["r²SCAN relaxation, force constants and local modes, in VASP, in the small cell (97 atoms): 4,362 s on 32 vCPUs (AMD EPYC).", "HSE06 relaxation and displacements, in VASP, in the small cell (97 atoms): 7,810 s on 32 vCPUs (Intel Xeon).", "PBEsol relaxation and displacements, in VASP, in the small cell (97 atoms): 779 s on 16 vCPUs (Intel Xeon).", "RPBE relaxation and displacements, in VASP, in the small cell (97 atoms): 1,041 s on 16 vCPUs (AMD EPYC).", "r²SCAN single point at another spin, in VASP, in the small cell (97 atoms): 261 s on 32 vCPUs (AMD EPYC)."]}